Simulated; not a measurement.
{"property": "cleavage", "host": "C", "host_structure": "graphitic", "plane": "(0 0 0 1)", "series": ["The cleavage of graphitic C", "The cleavage of graphitic crystals on (0 0 0 1)"], "definition": "The work of separation is the energy to part the crystal at a cut, per unit area, and so is the sum of the two new faces' energies. The rigid one moves the two sides apart with no atom relaxed, and the traction is its slope with the opening. The cut is the one with the lowest relaxed work that was found in the plane's own cell, and the lowest work also counts any wider cell that was searched. Griffith's toughness is the stress intensity at which a sharp mode-I crack on this plane releases the lowest work, by anisotropic elasticity in plane strain. It is given as a range over the directions of the crack's front. It leaves out lattice trapping and plastic flow, so a ductile metal's real toughness is far higher. The z axis is the plane's normal, so a slab's upper face is (0 0 0 1).", "method": "r²SCAN+rVV10 in VASP 6.6.1 (a patched build), on 12 atoms that are 20.0 Å thick, in a cell of 2.46 × 2.46 Å at 60°, with about 12.5 Å of vacuum once they're apart. The learned potential PET-MAD ranked 2 cuts of the plane's own cell, and searched the lowest for other forms, in 34 relaxations from shakes and bursts of heat. It searched 1 doubled cell and the 2×2 one likewise, for reconstructions and stepped cuts, in 229 more. r²SCAN+rVV10 then relaxed the starts that are listed, and every value and structure here is DFT's. No atom was added or removed, and a reconstruction of a longer period would be missed. Proposed forms in which a layer peels off, or a whole dense plane of a clean face slides onto other sites, were left out, since in a metastable crystal they begin another phase. The slab's middle, with 4 of its atoms, was held as in the crystal. The rest was relaxed on 144 k-points, and the energy is on 361 k-points, with Methfessel–Paxton smearing of 0.2 eV and, where its faces differ, a dipole correction. A relaxation had that only if the slab has a gap and its two vacuum levels differ by over 1 eV. The closed cell has the same points in the plane, and its cut was opened by lengthening its third vector, with fewer points along that as it opens, which can move the curve's tail by up to 3% of the work. All values are from plane waves to 600 eV and the PAW dataset C_GW_new. Stresses were corrected for the basis's Pulay stress. The clean cells were run without spin. rev-vdW-DF2 and optB88-vdW repeated the key energies, and the traction at r²SCAN+rVV10's peak, as single points on its structures, strained to their own lattices. The other functionals had the starting moments of r²SCAN+rVV10's magnetic states, and tried no others. Bader's charges are from critic2. Neighbours are listed out to 1.73 Å, or to 1.22 times the nearest one's distance if that is more, and gaps are those on the k-mesh. There is no spin–orbit coupling, zero-point motion or temperature.", "known_errors": "On the cases calculated so far, the main method missed its check against published measurements, most of them taken from abstracts or at second hand: Griffith's toughness was off by 31% (0.18 MPa√m) at the median of 37 measured planes of brittle crystals, and too low in 25, and the order was right in 92% of the pairs whose measurements differ by over 30%. The plane of lowest toughness was one that is seen to cleave most readily in 36 of 47 crystals. In a sample of planes, a finer k-mesh or a thicker slab moved the work by under 1%, but by 3% where a face reconstructs deeply. Single points in a second code, our DFT code, on the same structures gave most works within 2%, and all within about 4%. With dispersion a slab still attracts its images: twice the vacuum raised such functionals' works by up to 0.013 J/m², which is 3% of a layered crystal's. A harder search of the wider cells was then added wherever a wider form competes, except in metallic elements, but such a plane may have a still lower one. The traction is that of the cut of the lowest rigid work, and on the learned potential another cut's peak is over 10% lower in 4% of planes. ", "rigid_work_of_separation_J_per_m2": {"r2SCAN+rVV10": 0.425, "rev-vdW-DF2": 0.382, "optB88-vdW": 0.45}, "relaxed_work_of_separation_J_per_m2": {"r2SCAN+rVV10": 0.425, "rev-vdW-DF2": 0.382, "optB88-vdW": 0.45}, "agreement_on_the_lowest_work": "The methods span 0.068 J/m², or 16% of their mean size.", "peak_traction_GPa": {"r2SCAN+rVV10": 2.41, "rev-vdW-DF2": 2.29, "optB88-vdW": 2.42}, "agreement_on_the_traction": "The methods span 0.13 GPa, or 5% of their mean size.", "opening_at_the_peak_r2SCAN+rVV10_ang": 0.52, "Griffith_toughness_r2SCAN+rVV10_MPa_sqrt_m": [0.107, 0.107], "stiffness_along_the_normal_r2SCAN+rVV10_GPa": 42, "cut": {"bonds_broken_in_the_cell": "none", "outermost_atoms": "2 C on both faces", "gap_between_its_atomic_planes_ang": 3.33}, "perfect_crystal_r2SCAN+rVV10": {"space_group": "P6_3/mmc (194)", "conventional_cell_to_which_the_indices_refer": {"a_ang": 2.455, "c_ang": 6.667, "gamma": 120.0}, "atoms": [{"element": "C", "neighbours_ang": "3 C at 1.417", "bader_charge_e": 0.0}]}, "rigid_opening_r2SCAN+rVV10": {"columns": ["opening_ang", "energy_J_per_m2", "traction_GPa"], "rows": ["0 | 0.0 | -0.04", "0.15 | 0.011 | 1.45", "0.3 | 0.038 | 2.13", "0.45 | 0.073 | 2.39", "0.52 | 0.09 | 2.41", "0.6 | 0.109 | 2.4", "0.8 | 0.155 | 2.29", "1.05 | 0.206 | 1.78", "1.4 | 0.26 | 1.34", "1.9 | 0.312 | 0.72", "2.6 | 0.354 | 0.45", "3.6 | 0.385 | 0.21", "apart | 0.425 | –"]}, "starts_on_the_coarser_mesh_r2SCAN+rVV10": [{"start": "the rigid cut", "work_J_per_m2": 0.43, "ended": "as the one given"}, {"start": "a shake of the best", "work_J_per_m2": 0.43}], "relaxed_slab_r2SCAN+rVV10": {"work_function_eV": 4.37, "outermost_atoms_of_either_face": [{"element": "C", "depth_ang": 0.0, "moved_outwards_ang": 0.0, "moved_sideways_ang": 0.0, "neighbours_ang": "3 C at 1.417", "bader_charge_e": 0.0}], "structure": {"cell_ang": [[2.455, 0.0, 0.0], [1.228, 2.126, 0.0], [0.0, 0.0, 29.2]], "atoms_ang": ["C 0.000 0.000 6.250", "C -1.228 -0.709 6.250", "C 0.000 0.000 9.583", "C -1.228 0.709 9.583", "C 0.000 0.000 12.917", "C -1.228 -0.709 12.917", "C 0.000 0.000 16.250", "C -1.228 0.709 16.250", "C 0.000 0.000 19.584", "C -1.228 -0.709 19.584", "C 0.000 0.000 22.917", "C -1.228 0.709 22.917"]}}, "run_times": ["r²SCAN+rVV10 relaxation of the crystal, in VASP (4 atoms): 260 s on 16 vCPUs (AMD EPYC).", "a search of cuts and their faces on the learned potential PET-MAD (12 atoms): 59 s on 16 vCPUs (Intel Xeon).", "r²SCAN+rVV10 relaxation of a slab, in VASP (12 atoms): 36 s on 16 vCPUs (AMD EPYC).", "r²SCAN+rVV10 relaxation of a slab, from a shake, in VASP (12 atoms): 679 s on 16 vCPUs (Intel Xeon).", "r²SCAN+rVV10 single point of the closed cell, in VASP (12 atoms): 142 s on 16 vCPUs (AMD EPYC).", "r²SCAN+rVV10 single point of a slab, in VASP, 2 runs (12 atoms): 89 to 90 s each on 16 vCPUs (AMD EPYC, Intel Xeon).", "r²SCAN+rVV10 single point of a partly opened cut, in VASP, 11 runs (12 atoms): 103 to 366 s each on 16 vCPUs (AMD EPYC).", "rev-vdW-DF2 relaxation of the crystal, in VASP (4 atoms): 68 s on 16 vCPUs (AMD EPYC).", "rev-vdW-DF2 single point of the closed cell, in VASP (12 atoms): 48 s on 16 vCPUs (AMD EPYC).", "rev-vdW-DF2 single point of a slab, in VASP, 2 runs (12 atoms): 39 to 84 s each on 16 vCPUs (AMD EPYC).", "rev-vdW-DF2 single point of a partly opened cut, in VASP (12 atoms): 86 s on 16 vCPUs (AMD EPYC).", "optB88-vdW relaxation of the crystal, in VASP (4 atoms): 70 s on 16 vCPUs (AMD EPYC).", "optB88-vdW single point of the closed cell, in VASP (12 atoms): 45 s on 16 vCPUs (Intel Xeon).", "optB88-vdW single point of a slab, in VASP, 2 runs (12 atoms): 45 to 56 s each on 16 vCPUs (AMD EPYC).", "optB88-vdW single point of a partly opened cut, in VASP (12 atoms): 89 s on 16 vCPUs (AMD EPYC).", "a search of faces in a wider cell on the learned potential PET-MAD, 2 runs (24 to 48 atoms): 204 to 874 s each on 16 vCPUs (AMD EPYC).", "r²SCAN+rVV10 phonons and stiffness of the unstrained crystal, in VASP (32 atoms): 1,464 s on 32 vCPUs (AMD EPYC)."]}